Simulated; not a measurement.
{"formula": "Cs2KScSb2", "space_group": "Ibam", "property": "effective masses", "method": {"name": "r²SCAN+rVV10 without spin–orbit coupling or phonons, as the bare bands' conductivity masses, averaged over each edge's carriers at 300 K", "program": "The DFT code and BoltzTraP2 26.3.1"}, "notes": ["A carrier's mass is the harmonic mean over directions.", "The distance to the next band is the least at one k-point, among the states within 0.1 eV of the edge.", "Spin–orbit coupling on its heavy atoms can change the masses markedly.", "Values are capped at 50 mₑ. A heavier mass is only rough, and the interpolation's noise can make it far too light.", "Coordinates of k are in the reciprocal axes of the conventional cell.", "The remaining notes are on the crystal's structure and ground state.", "The gap in r²SCAN+rVV10 is typically 20 to 30% too narrow, by our tests."], "caution": "Some of these results are doubtful; see the notes after them.", "structure": {"cell": {"a": 7.991, "b": 17.028, "c": 7.439}, "sites": [["Cs", "8j", 0.232, 0.1788, 0], ["K", "4a", 0, 0, 0.25], ["Sc", "4b", 0.5, 0, 0.25], ["Sb", "8j", 0.1934, 0.4064, 0]], "relaxed_in": "r²SCAN+rVV10", "starting_structure": "a guess, made by putting other elements into another crystal's structure, and relaxing or resizing it with learned potentials"}, "values": {"electron_mass_mₑ": 4.2, "electron_masses_by_direction_mₑ": {"along c": 2.6, "along b": 4.5, "along a": 8.9}, "electron_density_of_states_mass_mₑ": 6.7, "effective_density_of_conduction_states_at_300_K_per_cm3": 4.4e+20, "conduction_bottom_at": "Γ", "distance_to_the_next_conduction_band_eV": 0.0, "hole_mass_mₑ": 1.0, "hole_masses_by_direction_mₑ": {"along c": 0.42, "along a": 2.3, "along b": "over 50"}, "hole_density_of_states_mass_mₑ": 2.4, "effective_density_of_valence_states_at_300_K_per_cm3": 9.4e+19, "valence_top_at": "near k = (0, 0.5, 0)", "distance_to_the_next_valence_band_eV": 0.38}, "ground_state": {"method": "r²SCAN+rVV10", "program": "dft", "energy_above_hull_meV_per_atom": 0, "magnetic_order": "none"}, "notes_on_the_results": {"notes": ["The valence band comes within 0.02 eV of its top at Γ too.", "Holes, whose edge lies at a point near k = (0, 0.5, 0): 0.42 mₑ along c, 2.28 along a and 82 along b, with a harmonic mean of 1.05. Their band comes within 0.02 eV of that edge at Γ, where the gap counts as direct. Their density-of-states mass, with all bands and valleys, is 2.42 mₑ. At the edge's own wavevector, the next band lies 0.64 eV lower. Among the states within 0.1 eV of the edge, that vertical distance falls to about 0.38 eV.", "HSE06 puts the conduction bottom at zone-boundary point k = (0, 1, 0), so the electrons' masses may differ from these.", "With spin–orbit coupling the conduction bottom is at the zone-boundary point k = (0, 1, 0), so the electrons' masses may differ from these."], "on_the_method": {"known_error": "We have no test on bands as narrow as its electrons', whose masses depend strongly on the functional, and whose real carriers often hop as small polarons, while in our tests the holes' masses of nine semiconductors were 13% off HSE06's."}}, "run_times": {"this_property": ["r²SCAN+rVV10 single point with band energies, 6 runs (12 atoms, 3×3×3 k-mesh): from 15 s (bands at 26 k-points) to 38 s (bands at 320 k-points) on 16 vCPUs (Intel Xeon), summing to 2.7 min.", "BoltzTraP2, band interpolation and Boltzmann transport (12 atoms, 6 bands, 616 irreducible k-points): 11 s on 4 vCPUs (Intel Xeon).", "Together these used 44 vCPU-minutes."]}}